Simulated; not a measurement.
{"material": "Cmcm Pd₃S(110) on C2/c ZrMo₂O₈(001)", "family": "metals on semiconductors and insulators", "design": {"substrate": "ZrMo2O8", "film": "Pd3S", "fit": 1}, "method": "One abrupt interface between two stoichiometric slabs in vacuum, at 0 K, with the film strained to the substrate. Indices are on the axes of each space group's standard setting. Each crystal was relaxed beforehand in r²SCAN+rVV10 in VASP. The learned potential PET-MAD ranked its faces and endings, and with D3 chose the arrangement, and but for magnetic metals and some other magnets set the film's thinning and inner displacements and each slab's far face, which DFT holds as they are. r²SCAN+rVV10 in our DFT code (PAW, 480 eV, dipole correction) relaxed up to 6 Å on each side of the interface, and the same atoms of each slab alone, for up to three pairs of endings. The values are those of the pair with the highest work of separation less the cost of its two cuts, which is the potential's less what the bare slabs gain in DFT. Band edges are those of the unstrained bulk crystals in HSE06, plus any spin–orbit shift from r²SCAN in VASP, lined up by the atoms' potentials in each slab's middle, and followed to the interface along any field there.", "check_against_measurements": {"summary": "The barriers were compared with published measurements on 249 pairs, whatever face was measured and with a pair's two barriers related by its measured gap, and were 0.45 eV off for electrons and 0.53 for holes (root mean square), with the largest misses on wide gaps. Their differences between two substrates under one metal beat predicting none, though for electrons only narrowly without the gaps of over 5 eV, but those between two metals on one substrate didn't: they were 0.44 eV off against 0.38, though 70% of those measured at 0.2 eV or more had the right sign. The works were compared with those of 62 pairs, mostly from liquid drops on ceramics or glass and then raised by 28% (the median by which the solid metals' calculated surface energies exceed their liquids' measured surface tensions), and were 0.76 J/m² too high on average, most of all on nitrides, SiC and diamond, and their differences were worse than predicting none (1.04 against 0.54 J/m²). The dipole is unchecked. Where two metals' barriers were calculated to differ by 0.65 eV or more, the measured difference was typically a third of that, so a ranking of metals is the calculation's, and may not hold in real contacts. The 25 electron barriers that were calculated at 0.6 eV or less, with 1.5 eV or more for holes, were 0.5 eV too low on average. About a fifth of the library was added after this comparison: most of its magnets, ordered alloys and semimetals, every crystal of over 24 atoms, and those with Pr, Nd or a noble gas. Eleven electron barriers with those metals, seven of them Cr's, were then 0.77 eV off, or 0.43 without Cr on BN, which was 2.2 eV too low. Three more were stopped unfinished.", "properties": {"electron barrier": {"bar": "missed, with an error in a change of substrate of 0.63 eV, against a bar of 0.40 and 1.31 for predicting no change", "least_change_taken_as_resolved": "0.65 eV"}, "hole barrier": {"bar": "missed, with an error in a change of substrate of 0.80 eV, against a bar of 0.40 and 1.71 for predicting no change", "least_change_taken_as_resolved": "0.8 eV"}}, "failed": {"a barrier's change between two metals on one substrate": "an error of 0.44 eV, against a bar of 0.40 and 0.38 for predicting no change", "work of separation": "an error in a change of 1.04 J/m², against a bar of 0.45 and 0.54 for predicting no change"}}, "known_limit": "Against measurements of liquid metals on crystals with a gap, this method's works of separation did worse than predicting no change. They are those of ideal, clean faces, and can be many times the measured ones, above all on diamond, SiC and nitrides.", "warnings": ["Nothing tests how far the two crystals would react in time, or whether this interface could be grown. Other faces, endings or oxygen contents can give very different values."], "caution": "Some of these results are doubtful; see the notes after them.", "substrate": {"formula": "ZrMo2O8", "space_group": "C2/c", "lattice_lengths_A": [11.479, 7.852, 7.46], "face": "(001)", "cells_in_the_ending": 1, "outer_planes_before_relaxing": "O₂, O₂ at 0.8 Å, ZrMo₂ at 1.2 Å, O₂ at 1.6 Å", "on_the_relaxed_bare_face": "each element's outermost atom lies at a depth of 0.0 Å for O, 1.2 Å for Zr and 1.3 Å for Mo", "hse06_gap_eV": 4.33, "r2scan_rvv10_gap_without_spin_orbit_coupling_eV": 3.3, "spin_orbit_coupling_included": true, "bare_ionisation_energy_eV": 9.1, "bare_electron_affinity_eV": 4.77}, "film": {"formula": "Pd3S", "space_group": "Cmcm", "lattice_lengths_A": [7.367, 5.358, 6.299], "face": "(110)", "cells_in_the_ending": 1, "outer_planes_before_relaxing": "Pd, Pd at 0.3 Å, S at 1.0 Å, Pd at 1.7 Å", "on_the_relaxed_bare_face": "each element's outermost atom lies at a depth of 0.0 Å for Pd and 0.3 Å for S", "note": "The lattice lengths are the unstrained crystal's, and the bare levels the strained film's.", "bare_work_function_eV": 4.88}, "fit": "3 cells of Pd₃S(110) on 2 of ZrMo₂O₈(001), with [1-1-2] along [010], in 90.1 Å² and 204 atoms; the film is strained by +4.0% and +0.7% in the plane and −1.9% along its normal", "values": {"electron_barrier_eV": 0.62, "hole_barrier_eV": 3.7, "work_of_separation_J_per_m2": 0.96, "shortest_distance_across_A": 2.04, "interface_dipole_eV": -0.51}, "standard_errors": {}, "definitions": {"electron_barrier_eV": "The substrate's conduction edge less the Fermi level.", "hole_barrier_eV": "The Fermi level less the substrate's valence edge.", "work_of_separation_J_per_m2": "The energy to part the interface into two relaxed slabs, with the film still strained.", "shortest_distance_across_A": "The shortest distance between an atom of the substrate and one of the film.", "interface_dipole_eV": "How far joining raises the film's levels against the substrate's, from where a common vacuum level puts them."}, "search": ["the learned potential PET-MAD, with D3's dispersion, relaxed 96 placings of 3 pairs of endings, and has a work of separation of 0.95 J/m² for this one", "ZrMo₂O₈ ends, before relaxing and in one cell of its face, in O₂, O₂ at 0.8 Å, ZrMo₂ at 1.2 Å, O₂ at 1.6 Å", "Pd₃S ends, before relaxing and in one cell of its face, in Pd, Pd at 0.3 Å, S at 1.0 Å, Pd at 1.7 Å"], "other_endings": ["in the same DFT with Pd₃S ending in Pd, S at 0.6 Å, Pd at 1.3 Å, Pd₂ at 2.0 Å, which ranks 0.04 J/m² behind: electron barrier 0.67 eV, hole barrier 3.66 eV, dipole −0.58 eV and work of separation 0.78 J/m², with a bare work function of 4.86 eV for Pd₃S and Pd–O nearest across (its joined cell's furthest atom, of O, moved 0.41 Å)", "in the same DFT with Pd₃S ending in S, Pd at 0.7 Å, Pd₂ at 1.3 Å, Pd at 2.0 Å, which ranks 0.27 J/m² behind: electron barrier 0.75 eV, hole barrier 3.57 eV, dipole −0.04 eV and work of separation 0.66 J/m², with a bare work function of 5.49 eV for Pd₃S and Pd–O nearest across (its joined cell's furthest atom, of O, moved 0.49 Å)"], "bonding": "shortest distance across 2.04 Å (Pd–O, the film's atom first); contacts within 1.17 times their covalent radii and 0.7 Å of both atoms' shortest: Pd–O 7.8 per nm² at 2.04–2.36 Å, Pd–Mo 1.1 per nm² at 2.62 Å, Pd–Zr 2.2 per nm² at 2.74–2.79 Å", "structure": {"cell_A": [[-4.434, 6.481, 0.0], [-9.474, -6.481, 0.0], [0.0, 0.0, 44.8]], "symbols": "O O O O Mo Zr Mo O O O O O O O O Mo Zr Mo O O O O O O O O Mo Zr Mo O O O O O O O O Mo Zr Mo O O O O O O O O Mo Zr Mo O O O O O O O O Mo Zr Mo O O O O O O O O Mo Zr Mo O O O O O O O O Mo Zr Mo O O O O O O O O Mo Zr Mo O O O O O O O O Mo Zr Mo O O O O O O O O Mo Zr Mo O O O O O O O O Mo Zr Mo O O O O S Pd Pd Pd Pd S Pd Pd S Pd Pd Pd Pd S Pd Pd S Pd Pd Pd Pd S Pd Pd S Pd Pd Pd Pd S Pd Pd S Pd Pd Pd Pd S Pd Pd S Pd Pd Pd Pd S Pd Pd S Pd Pd Pd Pd S Pd Pd S Pd Pd Pd Pd S Pd Pd S Pd Pd Pd Pd S Pd Pd", "substrate_atoms": 132, "positions_from_the_learned_potential_A": [[-2.48, 0.0, 6.73], [-9.35, -5.0, 6.9], [-10.57, -2.64, 7.68], [-5.38, 4.08, 7.52], [-3.75, -0.07, 7.98], [-7.48, -0.34, 7.97], [-9.19, -3.58, 8.0], [-12.39, -0.73, 7.7], [-4.15, 1.54, 8.36], [-9.34, -0.54, 9.17], [-9.82, -5.16, 9.22], [-9.03, -3.11, 9.95], [-4.53, 5.29, 9.99], [-2.98, 3.04, 10.59], [-11.22, -1.02, 10.78], [-9.79, -4.66, 11.11], [-9.12, -1.35, 11.14], [-3.26, 4.6, 11.14], [-1.68, 0.74, 11.4], [-5.96, 0.94, 11.71], [-9.96, -3.15, 12.19], [-4.95, 4.55, 12.31], [-12.24, -2.04, 13.08], [-9.75, -0.82, 13.2], [-4.27, 1.52, 13.75], [-1.58, 1.75, 14.02], [-4.47, 4.36, 14.22], [-10.59, -2.68, 14.27], [-2.94, 0.65, 14.32], [-8.51, -2.99, 14.53], [-7.32, -0.57, 14.8], [-3.15, 3.69, 15.35], [-10.58, -0.91, 15.46], [-2.94, 1.17, 16.24], [-10.37, -3.43, 16.35], [-6.2, 0.83, 16.9], [-5.01, 3.25, 17.17], [-10.58, -0.39, 17.38], [-2.93, 2.94, 17.43], [-9.05, -4.1, 17.48], [-11.95, -1.49, 17.68], [-9.26, -1.26, 17.95], [-3.77, 1.09, 18.5], [-10.76, -4.18, 18.62], [-6.05, 2.19, 19.39], [-3.56, 3.41, 19.5], [-7.59, -0.7, 20.06], [-11.77, -0.45, 20.37], [-10.29, -4.31, 20.5], [-4.38, 1.6, 20.52], [-3.68, 4.93, 20.56], [-2.28, 1.23, 20.84], [-10.64, -2.77, 21.09], [-8.97, -4.95, 21.69], [-4.31, 3.35, 21.77], [-3.86, 5.53, 22.43], [-4.07, 0.68, 22.51], [-9.15, -1.28, 23.06], [-1.41, 0.92, 23.84], [-4.07, 3.94, 23.65], [-6.04, 0.67, 23.64], [-2.89, -0.12, 23.68], [-5.14, 2.54, 24.23], [-2.5, 3.42, 23.89], [-4.15, 5.42, 24.78], [-4.4, -0.4, 24.74], [-9.43, 0.0, 6.73], [-6.83, 1.48, 6.9], [-8.05, 3.84, 7.68], [-7.9, -2.4, 7.52], [-10.7, -0.07, 7.98], [-0.53, -0.34, 7.97], [-6.67, 2.9, 8.0], [-5.44, -0.73, 7.7], [-11.1, 1.54, 8.36], [-2.38, -0.54, 9.17], [-7.3, 1.32, 9.22], [-6.51, 3.37, 9.95], [-7.06, -1.19, 9.99], [-5.5, -3.44, 10.59], [-4.27, -1.02, 10.78], [-7.27, 1.82, 11.11], [-2.17, -1.35, 11.14], [-5.78, -1.88, 11.14], [-8.64, 0.74, 11.4], [-8.48, -5.54, 11.71], [-7.44, 3.33, 12.19], [-7.47, -1.93, 12.31], [-5.29, -2.04, 13.08], [-2.79, -0.82, 13.2], [-11.22, 1.52, 13.75], [-8.53, 1.75, 14.02], [-6.99, -2.12, 14.22], [-8.07, 3.8, 14.27], [-9.89, 0.65, 14.32], [-5.99, 3.49, 14.53], [-4.8, 5.92, 14.8], [-5.67, -2.79, 15.35], [-3.63, -0.91, 15.46], [-9.89, 1.17, 16.24], [-7.85, 3.05, 16.35], [-8.72, -5.65, 16.9], [-7.53, -3.23, 17.17], [-3.63, -0.39, 17.38], [-5.46, -3.54, 17.43], [-6.53, 2.38, 17.48], [-4.99, -1.49, 17.68], [-2.3, -1.26, 17.95], [-10.73, 1.09, 18.5], [-8.24, 2.3, 18.62], [-8.57, -4.29, 19.39], [-6.08, -3.07, 19.5], [-4.96, 5.8, 19.91], [-4.91, -0.48, 20.29], [-7.75, 2.14, 20.53], [-11.36, 1.61, 20.58], [-6.26, -1.58, 20.6], [-9.27, 1.3, 20.98], [-8.02, 3.71, 21.07], [-6.39, 1.52, 21.69], [-6.98, -3.13, 21.81], [-6.22, -1.06, 22.52], [-11.18, 0.8, 22.84], [-6.7, 4.84, 23.23], [-8.11, 1.22, 23.73], [-7.04, -2.52, 23.72], [-8.83, -5.72, 23.65], [-9.65, 0.23, 23.71], [-8.37, -3.71, 24.2], [-5.65, -3.33, 24.3], [-7.08, -1.05, 24.81], [-10.23, -0.03, 25.35], [-5.93, -0.19, 38.07], [-7.2, -3.48, 37.38], [-4.8, 1.36, 36.79], [-4.9, -1.83, 36.81], [-7.25, -0.25, 36.22], [-8.61, -3.49, 35.58], [-6.35, -3.47, 34.82], [-5.0, -0.25, 34.51], [-7.38, -0.22, 33.88], [-8.72, -3.45, 33.27], [-6.32, 1.38, 32.58], [-6.42, -1.85, 32.59], [-8.72, -0.25, 31.91], [-5.47, -3.48, 31.33], [-7.87, -3.34, 30.67], [-6.45, -0.3, 30.34], [-8.91, -0.17, 29.59], [-5.59, -3.29, 29.05], [-7.78, 1.54, 28.63], [-7.88, -1.73, 28.31], [-5.49, -0.03, 27.8], [-7.0, -3.49, 27.13], [-9.28, -3.72, 26.45], [-7.33, 0.7, 26.09], [-1.29, -0.19, 38.07], [-7.0, 3.01, 37.38], [-9.63, -5.12, 36.79], [-4.7, 4.65, 36.81], [-2.62, -0.25, 36.22], [-8.41, 2.99, 35.58], [-6.15, 3.01, 34.82], [-4.8, 6.23, 34.51], [-2.74, -0.22, 33.88], [-8.52, 3.03, 33.27], [-1.68, 1.38, 32.58], [-6.22, 4.63, 32.59], [-4.08, -0.25, 31.91], [-5.27, 2.99, 31.3], [-7.67, 3.22, 30.71], [-1.79, -0.36, 30.3], [-4.15, -0.22, 29.63], [-5.4, 3.05, 29.02], [-3.01, 1.49, 28.59], [-3.25, -1.85, 28.27], [-0.9, -0.17, 27.68], [-6.87, 2.85, 26.93], [-9.22, 2.99, 26.46], [-3.2, 0.2, 26.34], [-10.57, -0.19, 38.07], [-2.36, 3.01, 37.38], [-9.43, 1.36, 36.79], [-9.54, -1.83, 36.81], [-11.89, -0.25, 36.22], [-3.78, 2.99, 35.58], [-10.98, -3.47, 34.82], [-9.63, -0.25, 34.51], [-12.01, -0.22, 33.88], [-3.88, 3.03, 33.27], [-10.96, 1.38, 32.58], [-11.05, -1.85, 32.59], [-13.35, -0.25, 31.91], [-10.11, -3.49, 31.29], [-3.02, 3.19, 30.68], [-11.09, -0.39, 30.24], [-13.46, -0.28, 29.57], [-10.19, -3.35, 28.98], [-7.89, -5.05, 28.54], [-12.55, -1.91, 28.22], [-9.99, -0.04, 27.57], [-2.1, 2.86, 26.96], [-4.58, 2.67, 26.48], [-12.54, 0.09, 26.26]], "relaxed_positions_A": [[-2.48, 0.0, 6.73], [-9.35, -5.0, 6.9], [-10.57, -2.64, 7.68], [-5.38, 4.08, 7.52], [-3.75, -0.07, 7.98], [-7.48, -0.34, 7.97], [-9.19, -3.58, 8.0], [-12.39, -0.73, 7.7], [-4.15, 1.54, 8.36], [-9.34, -0.54, 9.17], [-9.82, -5.16, 9.22], [-9.03, -3.11, 9.95], [-4.53, 5.29, 9.99], [-2.98, 3.04, 10.59], [-11.22, -1.02, 10.78], [-9.79, -4.66, 11.11], [-9.12, -1.35, 11.14], [-3.26, 4.6, 11.14], [-1.68, 0.74, 11.4], [-5.96, 0.94, 11.71], [-9.96, -3.15, 12.19], [-4.95, 4.55, 12.31], [-12.24, -2.04, 13.08], [-9.75, -0.82, 13.2], [-4.27, 1.52, 13.75], [-1.58, 1.75, 14.02], [-4.47, 4.36, 14.22], [-10.59, -2.68, 14.27], [-2.94, 0.65, 14.32], [-8.51, -2.99, 14.53], [-7.32, -0.57, 14.8], [-3.15, 3.69, 15.35], [-10.58, -0.91, 15.46], [-2.94, 1.17, 16.24], [-10.37, -3.43, 16.35], [-6.2, 0.83, 16.9], [-5.01, 3.25, 17.17], [-10.58, -0.39, 17.38], [-2.93, 2.94, 17.43], [-9.05, -4.1, 17.48], [-11.95, -1.49, 17.68], [-9.26, -1.26, 17.95], [-3.77, 1.09, 18.5], [-10.76, -4.18, 18.62], [-6.05, 2.19, 19.39], [-3.56, 3.41, 19.5], [-7.59, -0.7, 20.05], [-11.84, -0.44, 20.34], [-10.28, -4.29, 20.52], [-4.37, 1.59, 20.57], [-3.74, 4.93, 20.57], [-2.28, 1.26, 20.84], [-10.64, -2.74, 21.06], [-8.99, -4.92, 21.69], [-4.35, 3.36, 21.77], [-3.89, 5.54, 22.42], [-4.09, 0.71, 22.51], [-9.11, -1.33, 23.02], [-1.39, 0.96, 23.83], [-4.07, 3.96, 23.66], [-6.02, 0.69, 23.67], [-2.86, -0.1, 23.68], [-5.14, 2.55, 24.24], [-2.5, 3.42, 23.84], [-4.06, 5.47, 24.78], [-4.43, -0.35, 24.7], [-9.43, 0.0, 6.73], [-6.83, 1.48, 6.9], [-8.05, 3.84, 7.68], [-7.9, -2.4, 7.52], [-10.7, -0.07, 7.98], [-0.53, -0.34, 7.97], [-6.67, 2.9, 8.0], [-5.44, -0.73, 7.7], [-11.1, 1.54, 8.36], [-2.38, -0.54, 9.17], [-7.3, 1.32, 9.22], [-6.51, 3.37, 9.95], [-7.06, -1.19, 9.99], [-5.5, -3.44, 10.59], [-4.27, -1.02, 10.78], [-7.27, 1.82, 11.11], [-2.17, -1.35, 11.14], [-5.78, -1.88, 11.14], [-8.64, 0.74, 11.4], [-8.48, -5.54, 11.71], [-7.44, 3.33, 12.19], [-7.47, -1.93, 12.31], [-5.29, -2.04, 13.08], [-2.79, -0.82, 13.2], [-11.22, 1.52, 13.75], [-8.53, 1.75, 14.02], [-6.99, -2.12, 14.22], [-8.07, 3.8, 14.27], [-9.89, 0.65, 14.32], [-5.99, 3.49, 14.53], [-4.8, 5.92, 14.8], [-5.67, -2.79, 15.35], [-3.63, -0.91, 15.46], [-9.89, 1.17, 16.24], [-7.85, 3.05, 16.35], [-8.72, -5.65, 16.9], [-7.53, -3.23, 17.17], [-3.63, -0.39, 17.38], [-5.46, -3.54, 17.43], [-6.53, 2.38, 17.48], [-4.99, -1.49, 17.68], [-2.3, -1.26, 17.95], [-10.73, 1.09, 18.5], [-8.24, 2.3, 18.62], [-8.57, -4.29, 19.39], [-6.08, -3.07, 19.5], [-5.03, 5.78, 19.92], [-4.92, -0.48, 20.29], [-7.74, 2.15, 20.54], [-11.35, 1.6, 20.62], [-6.27, -1.58, 20.61], [-9.26, 1.29, 20.96], [-8.04, 3.72, 21.07], [-6.4, 1.54, 21.68], [-6.97, -3.13, 21.79], [-6.22, -1.04, 22.51], [-11.18, 0.77, 22.78], [-6.67, 4.84, 23.3], [-8.12, 1.17, 23.71], [-7.02, -2.5, 23.72], [-8.82, -5.7, 23.67], [-9.64, 0.18, 23.65], [-8.31, -3.72, 24.2], [-5.6, -3.29, 24.28], [-7.08, -1.06, 24.83], [-10.24, -0.07, 25.28], [-5.95, -0.16, 38.06], [-7.22, -3.44, 37.37], [-4.81, 1.4, 36.78], [-4.92, -1.79, 36.8], [-7.27, -0.21, 36.21], [-8.63, -3.45, 35.57], [-6.37, -3.43, 34.81], [-5.02, -0.21, 34.5], [-7.4, -0.18, 33.87], [-8.74, -3.41, 33.26], [-6.34, 1.42, 32.57], [-6.44, -1.81, 32.57], [-8.74, -0.21, 31.9], [-5.48, -3.45, 31.31], [-7.84, -3.29, 30.67], [-6.46, -0.24, 30.34], [-8.9, -0.14, 29.56], [-5.53, -3.35, 29.02], [-7.73, 1.52, 28.6], [-7.86, -1.74, 28.32], [-5.48, -0.16, 27.82], [-6.94, -3.47, 27.14], [-9.19, -3.62, 26.39], [-7.27, 0.66, 26.1], [-1.31, -0.16, 38.06], [-7.02, 3.04, 37.37], [-9.65, -5.08, 36.78], [-4.72, 4.69, 36.8], [-2.64, -0.21, 36.21], [-8.43, 3.03, 35.57], [-6.17, 3.05, 34.81], [-4.82, 6.27, 34.5], [-2.76, -0.18, 33.87], [-8.54, 3.07, 33.26], [-1.7, 1.42, 32.57], [-6.24, 4.67, 32.57], [-4.1, -0.21, 31.9], [-5.27, 3.02, 31.28], [-7.61, 3.19, 30.69], [-1.79, -0.27, 30.31], [-4.07, -0.2, 29.6], [-5.33, 3.03, 28.96], [-2.95, 1.47, 28.47], [-3.25, -1.9, 28.27], [-0.98, -0.51, 27.7], [-6.8, 2.84, 26.93], [-9.18, 2.93, 26.41], [-3.2, 0.08, 26.27], [-10.59, -0.16, 38.06], [-2.38, 3.04, 37.37], [-9.45, 1.4, 36.78], [-9.56, -1.79, 36.8], [-11.91, -0.21, 36.21], [-3.79, 3.03, 35.57], [-11.0, -3.43, 34.81], [-9.65, -0.21, 34.5], [-12.03, -0.18, 33.87], [-3.9, 3.07, 33.26], [-10.98, 1.42, 32.57], [-11.07, -1.81, 32.57], [-13.37, -0.21, 31.9], [-10.12, -3.45, 31.27], [-2.98, 3.15, 30.64], [-11.1, -0.33, 30.24], [-13.43, -0.24, 29.56], [-10.13, -3.35, 28.94], [-7.89, -5.0, 28.55], [-12.48, -1.89, 28.22], [-9.97, -0.01, 27.52], [-2.02, 2.93, 26.94], [-4.46, 2.81, 26.41], [-12.69, 0.17, 26.33]], "largest_force_eV_per_A": 0.076}, "notes_on_the_results": {"warnings": ["The joined cell has rearranged, moving an atom of O in ZrMo₂O₈ by 1.3 Å, and another search could end elsewhere.", "The crystals have begun to react or mix, and the values include that. These atoms have lost at least half of their shortest bonds to their own crystal, and are bonded to the other: 1 O of ZrMo₂O₈ (from Zr to Pd)."]}, "run_times": ["structure search with the learned potential PET-MAD and D3 (204 atoms): 983 s on 16 vCPUs (AMD EPYC).", "r²SCAN+rVV10 potentials and edges of a bulk crystal in our DFT code (22 atoms): 9 s on 16 vCPUs (AMD EPYC).", "HSE06 band edges of a bulk crystal in our DFT code (22 atoms): 20 s on 60 vCPUs (AMD EPYC).", "r²SCAN+rVV10 relaxation of a slab in our DFT code, 7 runs (72 to 204 atoms): 77 to 2,190 s each on 16 vCPUs (AMD EPYC, Intel Xeon).", "r²SCAN+rVV10 single point of a slab in our DFT code, 3 runs (204 atoms): 290 to 495 s each on 60 vCPUs (AMD EPYC, Intel Xeon).", "r²SCAN+rVV10 single point of a slab in our DFT code, 4 runs (72 to 132 atoms): 83 to 174 s each on 16 vCPUs (AMD EPYC, Intel Xeon)."]}